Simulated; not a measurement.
{"formula": "KBS3", "space_group": "P2_1/c", "property": "band gap", "method": {"name": "HSE06, without phonons or spin–orbit coupling, but for the values that name the coupling", "program": "dft", "known_error": "In our tests on 150 semiconductors to which it gave 1 to 4 eV, HSE06 missed the measured gap by 0.3 eV on average, and was up to about 1 eV too narrow in ionic ones."}, "notes": ["HSE06's band edges were sought on its k-mesh, at points where the ground state's bands lie at or near their edges, and where its own levels pointed to a narrower gap. So a place that symmetry doesn't fix is usually taken from those bands, and is only rough.", "Coordinates of k are in the reciprocal axes of the conventional cell."], "structure": {"cell": {"a": 6.889, "b": 11.593, "c": 5.827, "beta": 104.16}, "sites": [["K", "4e", 0.2466, 0.0818, 0.2954], ["B", "4e", 0.2027, 0.7316, 0.2043], ["S", "4e", 0.0454, 0.6949, 0.8966], ["S", "4e", 0.3085, 0.5933, 0.3656], ["S", "4e", 0.435, 0.6754, 0.685]], "relaxed_in": "r²SCAN", "starting_structure": "a guess, made by putting other elements into another crystal's structure, and relaxing or resizing it with learned potentials"}, "values": {"band_gap_eV": 3.41, "gap_type": "indirect", "valence_top_at": "near k = (0.02, 0, −0.08)", "conduction_bottom_at": "near k = (0.18, 0.02, 0.35)", "least_direct_gap_eV": 3.51, "least_direct_gap_at": "near k = (0.02, 0, 0.28)", "band_gap_with_spin_orbit_eV": 3.41}, "ground_state": {"method": "r²SCAN", "program": "dft", "energy_above_hull_meV_per_atom": 12, "band_gap_eV": 2.6, "magnetic_order": "none"}, "notes_on_the_results": {"notes": ["Spin–orbit coupling doesn't change the gap in r²SCAN on this structure, and so is taken not to change HSE06's."]}, "run_times": {"this_property": ["HSE06 single point with band energies (20 atoms, 24 k-points, bands at 7 k-points): 18 s on 16 vCPUs (AMD EPYC).", "r²SCAN+SOC single point with band energies (20 atoms, 24 k-points, with a search for the band edges over many further k-points): 17 s on 16 vCPUs (Intel Xeon).", "Together these used 9.3 vCPU-minutes.", "Of these, the runs added for a study of the band edges with spin–orbit coupling (methods run: r²SCAN+SOC) used 4.5 vCPU-minutes.", "A calculation may also rest on runs that weren't added for it."]}}